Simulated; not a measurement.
{"property": "how strain changes a point defect's energies", "host": "silicon", "formula": "Si", "defect": "Au on a site of Si paired with an interstitial Fe", "symbol": "Au_Si–Fe_i", "method": "Plane-wave PAW DFT, in a supercell of 256 sites with one k-point away from Γ, Gaussian smearing of 0.01 eV and no symmetry, at 0 K and without vibrations, dispersion or spin–orbit coupling. Each charge starts from its own lowest site, structure and spin, which a search of many sites, rebonded shapes and random moves had found in r²SCAN and HSE06, without strain and with an older build. Other low shapes or spins were tried again here, and any that came lower was taken. HSE06 relaxed the atoms to 0.005 eV/Å without strain, and to 0.01 at each strain of the series. DD-r²SCAN and r²SCAN each moved the atoms again, without strain. Each method has its own lattice and elastic constants, and its cutoff's middle is 390 eV in HSE06, 570 eV in DD-r²SCAN and 570 eV in r²SCAN. DD-r²SCAN is a dielectric-dependent global hybrid on r²SCAN, whose 8.5% of exact exchange is the inverse of r²SCAN's optical permittivity. G₀W₀ gives only the slope of the host's gap, on r²SCAN's orbitals and lattice and among 6×6×6 k-points, and warned that its gap or screening isn't converged. Each relaxed cell was searched for lower electronic states, with an open shell's net spin held. A strained one starts from the unstrained structure and magnetic order, so another form may come lower under strain. Dipoles come from the stress less the perfect supercell's, averaged over the defect's own symmetry. Charged formation energies have Kumagai and Oba's correction, with r²SCAN's static permittivity and its slope in the strain. Their dipoles take the band edge's own slope, in place of the program's estimated offset.", "known_error": "Against measurements, and as a share of their mean size, HSE06 missed the volumes of 12 dopants in Si, Ge, GaAs and diamond by 20% on average, the pressure shifts of 16 levels in Si, Ge, GaAs and InP by 19%, and the traceless dipoles of 6 defects in Si and diamond by 26%, with every clear sign right. Most of those levels' shifts are largely the band's own. No other host was checked, and so no oxide or nitride.", "definitions": "Strain and stress are positive in tension. The conventional cell's a lies along x and its b in the plane of x and y, and tensors are listed as xx, yy, zz, yz, xz and xy. The elastic dipole is minus the formation energy's slope in the strain, with the atoms' chemical potentials fixed. The relaxation volume is that energy's slope in the pressure, where 1 Å³ is 6.24 meV/GPa. It's the crystal's change of volume at a fixed number of sites. An atom's listed neighbours are only its nearest, and may leave out bonds that are over about a tenth longer. A charged defect's values depend on where its electrons go, and have the Fermi level tied to the valence band's top unless they name the conduction band. Where a strain splits either edge, dipoles and slopes take its mean, while the series takes the highest valence state and the lowest conduction one. Under biaxial strain the crystal is a film on the named plane with a free face, and under uniaxial stress a bar along the named direction with free sides, both by linear elasticity. Slopes are for the printed orientation under each equivalent plane or direction. The series takes at each sign the one that lowers the energy most, as if the defect could turn. Each charge is oriented and turned by itself, so the difference of two charges' printed slopes needn't be a level's.", "notes": ["At the charge +1: Another spin lay close in the search, so the spin is uncertain.", "At the charge 0: Another spin lay close in the search, so the spin is uncertain.", "At the charge -1: Another spin lay close in the search, so the spin is uncertain."], "host_crystal": {"space_group": "Fd-3m", "a_b_c_Å": {"HSE06": [5.439, 5.439, 5.439], "DD-r²SCAN": [5.438, 5.438, 5.438], "r²SCAN": [5.444, 5.444, 5.444]}, "volume_per_atom_Å3": {"HSE06": 20.11, "DD-r²SCAN": 20.1, "r²SCAN": 20.17}, "bulk_modulus_GPa": {"HSE06": 98, "DD-r²SCAN": 99, "r²SCAN": 97}, "elastic_constants_in_HSE06_GPa": {"C11": 169, "C12": 63, "C44": 81}, "band_gap_eV": {"HSE06": 1.14, "DD-r²SCAN": 1.13, "r²SCAN": 0.77}, "gap_under_pressure_meV_per_GPa": {"HSE06": -17.8, "DD-r²SCAN": -17.0, "r²SCAN": -17.7, "G₀W₀": -15.4}, "dipole_to_add_per_unit_charge_for_the_conduction_band_in_HSE06_eV": [-1.7, -1.7, -1.7, 0.0, 0.0, 0.0]}, "states": [{"charge": 1, "net_spin_μB": 2, "structure_in_HSE06": {"point_group_within_0.04_Å": "m", "in_words": "One Au has 4 Si at 2.34 to 2.49 Å and 1 Fe at 2.58 Å, and lies 0.24 Å from a site of Si, which in the perfect crystal has 4 neighbours at a mean 2.35 Å. One Fe lies between the sites, with 6 Si at 2.43 to 2.65 Å, 1 Au at 2.58 Å and 3 Si at 2.85 to 2.88 Å. The largest moments, in μB, are 2.83 on Fe, -0.22 on Au and -0.18 on Si.", "nearest_atoms_Å": ["Au 0.82 -0.70 0.70", "Fe -0.82 0.70 -0.70", "Si 2.19 -2.04 2.04", "Si -2.15 -0.59 -2.27", "Si -2.15 2.27 0.59", "Si 2.05 0.82 -0.82", "Si -0.78 0.81 1.87", "Si -0.78 -1.87 -0.81", "Si 0.69 2.17 -2.17", "Si -3.47 0.80 -0.80", "Si -0.70 3.55 -0.79", "Si -0.70 0.79 -3.55"]}, "Bader_charges_and_volumes_in_HSE06": "Au -1.16 e and 27.3 Å³; Fe +0.49 e and 12.4 Å³", "elastic_dipole_eV": {"HSE06": [7.9, 4.0, 4.0, -4.1, 3.6, -3.6], "DD-r²SCAN": [7.3, 3.0, 3.0, -4.0, 3.4, -3.4], "r²SCAN": [6.1, 2.3, 2.3, -3.8, 3.2, -3.2]}, "relaxation_volume_Å3": {"HSE06": 8.6, "DD-r²SCAN": 7.2, "r²SCAN": 5.9}, "relaxation_volume_with_the_Fermi_level_at_the_conduction_band_Å3": {"HSE06": 5.8, "DD-r²SCAN": 4.4, "r²SCAN": 3.1}, "slopes_of_the_formation_energy": {"meV_per_%_of_biaxial_strain": {"(0 0 1), (0 1 0)": {"HSE06": -89, "DD-r²SCAN": -81, "r²SCAN": -67}, "(1 0 0)": {"HSE06": -21, "DD-r²SCAN": -6, "r²SCAN": -2}}, "meV_per_%_of_strain_under_uniaxial_stress": {"[1 1 0], [1 0 -1]": {"HSE06": -4, "DD-r²SCAN": -2, "r²SCAN": 3}, "[1 -1 0], [1 0 1]": {"HSE06": -80, "DD-r²SCAN": -74, "r²SCAN": -66}, "[0 1 1]": {"HSE06": 34, "DD-r²SCAN": 40, "r²SCAN": 39}, "[0 1 -1]": {"HSE06": -53, "DD-r²SCAN": -46, "r²SCAN": -41}}}}, {"charge": 0, "net_spin_μB": 3, "structure_in_HSE06": {"point_group_within_0.04_Å": "m", "in_words": "One Au has 4 Si at 2.34 to 2.50 Å and 1 Fe at 2.54 Å, and lies 0.16 Å from a site of Si, which in the perfect crystal has 4 neighbours at a mean 2.35 Å. One Fe lies between the sites, with 4 Si at 2.45 to 2.54 Å, 1 Au at 2.54 Å and 5 Si at 2.70 to 2.84 Å. The largest moments, in μB, are 2.83 on Fe.", "nearest_atoms_Å": ["Au 0.76 -0.76 0.67", "Fe -0.76 0.76 -0.67", "Si 2.13 -2.13 2.00", "Si -0.78 -2.07 -0.65", "Si 2.08 0.78 -0.65", "Si 0.71 2.10 -2.10", "Si -2.10 -0.71 -2.10", "Si -2.22 2.22 0.68", "Si -0.79 0.79 1.87", "Si -3.46 0.73 -0.72", "Si -0.73 3.46 -0.72", "Si -0.69 0.69 -3.45"]}, "Bader_charges_and_volumes_in_HSE06": "Au -1.27 e and 27.2 Å³; Fe +0.48 e and 12.3 Å³", "elastic_dipole_eV": {"HSE06": [8.4, 8.4, -1.3, -2.0, 2.0, -0.9], "DD-r²SCAN": [7.7, 7.7, -2.0, -1.9, 1.9, -0.8], "r²SCAN": [6.6, 6.6, -2.3, -2.0, 2.0, -0.5]}, "relaxation_volume_Å3": {"HSE06": 8.4, "DD-r²SCAN": 7.2, "r²SCAN": 6.0}, "slopes_of_the_formation_energy": {"meV_per_%_of_biaxial_strain": {"(0 0 1)": {"HSE06": -177, "DD-r²SCAN": -168, "r²SCAN": -148}, "(0 1 0), (1 0 0)": {"HSE06": -8, "DD-r²SCAN": 0, "r²SCAN": 5}}, "meV_per_%_of_strain_under_uniaxial_stress": {"[1 1 0]": {"HSE06": -73, "DD-r²SCAN": -70, "r²SCAN": -64}, "[1 -1 0]": {"HSE06": -92, "DD-r²SCAN": -87, "r²SCAN": -75}, "[1 0 -1], [0 1 1]": {"HSE06": 17, "DD-r²SCAN": 20, "r²SCAN": 23}, "[1 0 1], [0 1 -1]": {"HSE06": -25, "DD-r²SCAN": -20, "r²SCAN": -18}}}}, {"charge": -1, "net_spin_μB": 4, "structure_in_HSE06": {"point_group_within_0.04_Å": "m", "in_words": "One Au has 4 Si at 2.32 to 2.44 Å and 1 Fe at 2.52 Å, and lies 0.18 Å from a site of Si, which in the perfect crystal has 4 neighbours at a mean 2.35 Å. One Fe lies between the sites, with 6 Si at 2.43 to 2.64 Å, 1 Au at 2.52 Å and 3 Si at 2.81 to 2.87 Å. The largest moments, in μB, are 2.98 on Fe, 0.10 on Au, 0.10 on Si and 0.10 on Si.", "nearest_atoms_Å": ["Au 0.81 -0.69 0.69", "Fe -0.81 0.69 -0.69", "Si 2.11 -2.04 2.04", "Si 2.06 0.77 -0.77", "Si -2.11 -0.68 -2.21", "Si -2.11 2.21 0.68", "Si -0.71 0.74 1.95", "Si -0.71 -1.95 -0.74", "Si 0.74 2.13 -2.13", "Si -3.42 0.76 -0.76", "Si -0.68 3.49 -0.74", "Si -0.68 0.74 -3.49"]}, "Bader_charges_and_volumes_in_HSE06": "Au -1.32 e and 27.2 Å³; Fe +0.54 e and 12.1 Å³", "elastic_dipole_eV": {"HSE06": [6.5, 5.3, 5.3, -1.9, 0.8, -0.8], "DD-r²SCAN": [5.7, 4.3, 4.3, -2.2, 0.7, -0.7], "r²SCAN": [4.5, 3.6, 3.6, -1.6, 0.3, -0.3]}, "relaxation_volume_Å3": {"HSE06": 9.3, "DD-r²SCAN": 7.7, "r²SCAN": 6.4}, "relaxation_volume_with_the_Fermi_level_at_the_conduction_band_Å3": {"HSE06": 12.2, "DD-r²SCAN": 10.4, "r²SCAN": 9.3}, "slopes_of_the_formation_energy": {"meV_per_%_of_biaxial_strain": {"(0 0 1), (0 1 0)": {"HSE06": -79, "DD-r²SCAN": -68, "r²SCAN": -55}, "(1 0 0)": {"HSE06": -58, "DD-r²SCAN": -44, "r²SCAN": -39}}, "meV_per_%_of_strain_under_uniaxial_stress": {"[1 1 0], [1 0 -1]": {"HSE06": -28, "DD-r²SCAN": -25, "r²SCAN": -22}, "[1 -1 0], [1 0 1]": {"HSE06": -46, "DD-r²SCAN": -39, "r²SCAN": -29}, "[0 1 1]": {"HSE06": -7, "DD-r²SCAN": 3, "r²SCAN": -2}, "[0 1 -1]": {"HSE06": -47, "DD-r²SCAN": -44, "r²SCAN": -35}}}}], "levels": [{"transition": "(+1/0)", "above_the_valence_band_eV": {"HSE06": 0.41, "DD-r²SCAN": 0.41, "r²SCAN": 0.26}, "growth_of_its_distance_from_the_valence_band_meV_per_GPa": {"HSE06": -1, "DD-r²SCAN": 0, "r²SCAN": 1}, "growth_of_its_distance_from_the_conduction_band_meV_per_GPa": {"HSE06": -16, "DD-r²SCAN": -17, "r²SCAN": -18}}, {"transition": "(0/-1)", "above_the_valence_band_eV": {"HSE06": 0.81, "DD-r²SCAN": 0.79, "r²SCAN": 0.62}, "growth_of_its_distance_from_the_valence_band_meV_per_GPa": {"HSE06": 6, "DD-r²SCAN": 3, "r²SCAN": 3}, "growth_of_its_distance_from_the_conduction_band_meV_per_GPa": {"HSE06": -24, "DD-r²SCAN": -20, "r²SCAN": -20}}], "agreement_of_the_methods": "Each of the defect's volumes and slopes has 3 methods. Of the 24 that aren't close to zero, they differ on the sign of 1 (the biaxial slope for the charge 0 on (0 1 0)), and their range is a median 26% of the largest size. They agree on the order of the charges' volumes.", "series_in_HSE06": {"hydrostatic_pressure": {"volume_change_%": [-1.5, 0.0, 1.5], "pressure_GPa": [1.52, 0.0, -1.42], "band_gap_eV": [1.109, 1.136, 1.162], "charge_+1": {"change_in_formation_energy_meV": [80, 0, -79], "the_same_at_the_conduction_band_meV": [52, 0, -53], "mean_distance_from_Au_to_its_4_nearest_Si_Å": [2.439, 2.45, 2.461], "mean_distance_from_Fe_to_its_6_nearest_Si_Å": [2.524, 2.537, 2.549]}, "charge_0": {"change_in_formation_energy_meV": [78, 0, -77], "mean_distance_from_Au_to_its_4_nearest_Si_Å": [2.41, 2.42, 2.43], "mean_distance_from_Fe_to_its_6_nearest_Si_Å": [2.537, 2.55, 2.563]}, "charge_-1": {"change_in_formation_energy_meV": [86, 0, -86], "mean_distance_from_Au_to_its_4_nearest_Si_Å": [2.393, 2.401, 2.41], "mean_distance_from_Fe_to_its_6_nearest_Si_Å": [2.537, 2.551, 2.565]}, "(+1/0)_above_the_valence_band_eV": [0.413, 0.415, 0.417], "(0/-1)_above_the_valence_band_eV": [0.814, 0.806, 0.797]}, "biaxial_strain_on_(0 0 1)_unless_another_is_named": {"strain_%": [-2.0, -1.0, 0.0, 1.0, 2.0], "stress_GPa": [-3.92, -1.9, 0.0, 1.8, 3.49], "volume_change_per_unit_strain": 1.26, "band_gap_eV": [0.89, 1.015, 1.136, 0.965, 0.799], "rise_of_the_valence_top_beyond_its_mean_slope_meV": [97, 46, 0, 86, 169], "what_spin–orbit_coupling_would_add_to_that_rise_meV": [0, 0, 0, -14, -16], "charge_+1": {"plane": ["(1 0 0)", "(1 0 0)", null, "(0 0 1)", "(0 0 1)"], "change_in_formation_energy_meV": [55, 44, 0, -30, -97], "the_same_at_the_conduction_band_meV": [-191, -78, 0, -201, -434], "mean_distance_from_Au_to_its_4_nearest_Si_Å": [2.428, 2.44, 2.45, 2.455, 2.464], "mean_distance_from_Fe_to_its_6_nearest_Si_Å": [2.5, 2.516, 2.537, 2.573, 2.589]}, "charge_0": {"plane": ["(0 1 0)", "(0 1 0)", null, "(0 0 1)", "(0 0 1)"], "change_in_formation_energy_meV": [-19, -1, 0, -183, -371], "mean_distance_from_Au_to_its_4_nearest_Si_Å": [2.403, 2.411, 2.42, 2.428, 2.437], "mean_distance_from_Fe_to_its_6_nearest_Si_Å": [2.522, 2.535, 2.55, 2.553, 2.559]}, "charge_-1": {"plane": ["(1 0 0)", "(1 0 0)", null, "(0 0 1)", "(0 0 1)"], "change_in_formation_energy_meV": [-7, 5, 0, -192, -398], "mean_distance_from_Au_to_its_4_nearest_Si_Å": [2.388, 2.396, 2.401, 2.408, 2.417], "mean_distance_from_Fe_to_its_6_nearest_Si_Å": [2.519, 2.532, 2.551, 2.591, 2.599]}, "(+1/0)_above_the_valence_band_eV": [0.341, 0.37, 0.415, 0.262, 0.141], "(0/-1)_above_the_valence_band_eV": [0.817, 0.812, 0.806, 0.797, 0.779]}, "uniaxial_stress_along_[1 1 0]_unless_another_is_named": {"strain_%": [-1.0, 0.0, 1.0], "stress_GPa": [-1.76, 0.0, 1.7], "volume_change_per_unit_strain": 0.59, "band_gap_eV": [1.027, 1.136, 1.048], "rise_of_the_valence_top_beyond_its_mean_slope_meV": [74, 0, 40], "what_spin–orbit_coupling_would_add_to_that_rise_meV": [-13, 0, -5], "charge_+1": {"direction": ["[0 1 1]", null, "[1 -1 0]"], "change_in_formation_energy_meV": [32, 0, -53], "the_same_at_the_conduction_band_meV": [-77, 0, -141], "mean_distance_from_Au_to_its_4_nearest_Si_Å": [2.447, 2.45, 2.453], "mean_distance_from_Fe_to_its_6_nearest_Si_Å": [2.526, 2.537, 2.545]}, "charge_0": {"direction": ["[1 0 -1]", null, "[1 -1 0]"], "change_in_formation_energy_meV": [-45, 0, -95], "mean_distance_from_Au_to_its_4_nearest_Si_Å": [2.419, 2.42, 2.424], "mean_distance_from_Fe_to_its_6_nearest_Si_Å": [2.572, 2.55, 2.55]}, "charge_-1": {"direction": ["[0 1 1]", null, "[0 1 -1]"], "change_in_formation_energy_meV": [-78, 0, -90], "mean_distance_from_Au_to_its_4_nearest_Si_Å": [2.401, 2.401, 2.409], "mean_distance_from_Fe_to_its_6_nearest_Si_Å": [2.536, 2.551, 2.549]}, "(+1/0)_above_the_valence_band_eV": [0.338, 0.415, 0.372], "(0/-1)_above_the_valence_band_eV": [0.773, 0.806, 0.81]}}, "run_times": ["r²SCAN relaxation and search for lower states of the perfect supercell, in the DFT code (256 atoms): 229 s on 16 vCPUs (AMD EPYC).", "r²SCAN relaxation, in the DFT code, 6 runs (257 atoms): 329 to 1,193 s each on 16 vCPUs (AMD EPYC 9755).", "HSE06 relaxation and search for lower states of the perfect supercell, in the DFT code (256 atoms): 30 s on one H200.", "HSE06 relaxation, in the DFT code, 6 runs (257 atoms): 25 to 69 s each on one H100.", "HSE06 relaxation and search for lower states, in the DFT code, 3 runs (257 atoms): 74 to 96 s each on one H100.", "HSE06 relaxations and searches for lower states under strain of the perfect supercell, in the DFT code, 3 runs (256 atoms): 59 to 105 s each on one H100.", "HSE06 relaxations and searches for lower states under strain of the perfect supercell, in the DFT code, 5 runs (256 atoms): 56 to 110 s each on one H200.", "HSE06 relaxations and searches for lower states under strain, in the DFT code, 3 runs (257 atoms): 548 to 597 s each on one H100.", "DD-r²SCAN relaxation and search for lower states of the perfect supercell, in the DFT code (256 atoms): 62 s on one H200.", "DD-r²SCAN relaxation and search for lower states, in the DFT code, 3 runs (257 atoms): 106 to 152 s each on one H100.", "r²SCAN relaxation and search for lower states, in the DFT code, 3 runs (257 atoms): 860 to 1,092 s each on 16 vCPUs (AMD EPYC 9755, Intel Xeon 6975P-C)."]}